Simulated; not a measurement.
{"formula": "Sc2Si9B36C", "space_group": "Cm", "property": "orbital make-up of the electronic states", "method": {"name": "r²SCAN, with Löwdin's projections of the states", "program": "our DFT code", "known_error": "In our tests on 61 crystals, our DFT code and VASP agreed within 0.05 eV on a centre and 1 point on a share nine times in ten, but another choice of orbitals often changes a share by 10 to 60% of itself, and typically moves a centre by 0.1 eV, or by 0.3 for an early metal's d and 0.7 for a metal's p."}, "notes": ["Our DFT code projects the states on free atoms' orbitals, made orthogonal by Löwdin's method, and our own script averages over energy, so counts and shares are approximate.", "A shell's centre is the mean energy of the middle 80% of its filled states, over all its element's atoms, and its marks are the means around their 10% and 90% points. Its count includes its share of the bonds, so a formally empty shell has one too.", "Energies are from the valence-band top, and states are counted down to −17 eV. A shell may have gaps between its marks, so its centre is a mean and needn't be a level. Weight in a distant band can pull a mark far out, and the centre too.", "The shares of the highest filled and the lowest empty state are means over any states that are degenerate with them. Those within 0.3 eV can differ, since a flatter band nearby can outweigh that state.", "The rest of the states lies in shells that aren't named, such as most elements' outer s, or in no orbital, as between the atoms. Most metals' empty p shells aren't projected on, so their neighbours' counts and shares take in part of that weight.", "The d shell of Sc is wide enough to take in part of the neighbours' states, so its weight in the filled states can be too high.", "The remaining notes are on the crystal's structure and ground state.", "In an intermetallic compound, boride, carbide or silicide of a transition metal, the gap in r²SCAN can be too wide as well as too narrow."], "structure": {"cell": {"a": 12.399, "b": 10.061, "c": 7.943, "beta": 105.45}, "sites": [["Sc", "4b", 0.0019, 0.2509, -0.0027], ["Si", "2a", 0.0119, 0, 0.8411], ["Si", "2a", 0.1763, 0, 0.0739], ["Si", "2a", 0.3184, 0, 0.9287], ["Si", "2a", 0.4858, 0, 0.1551], ["Si", "2a", 0.7946, 0, 0.4569], ["Si", "4b", 0.2093, 0.1948, 0.2438], ["Si", "4b", 0.2911, 0.1936, 0.7571], ["B", "2a", 0.6235, 0, 0.0542], ["B", "2a", 0.7326, 0, 0.7739], ["B", "2a", 0.755, 0, 0.2043], ["B", "2a", 0.8715, 0, 0.9352], ["B", "4b", 0.0143, 0.157, 0.6777], ["B", "4b", 0.0385, 0.0865, 0.4805], ["B", "4b", 0.0528, 0.3248, 0.7011], ["B", "4b", 0.0925, 0.2211, 0.3774], ["B", "4b", 0.1029, 0.3708, 0.5168], ["B", "4b", 0.1326, 0.2069, 0.6082], ["B", "4b", 0.138, 0.4097, 0.8716], ["B", "4b", 0.2133, 0.3548, 0.0799], ["B", "4b", 0.2834, 0.3563, 0.9104], ["B", "4b", 0.3584, 0.4094, 0.1245], ["B", "4b", 0.3694, 0.1999, 0.3924], ["B", "4b", 0.4013, 0.3545, 0.4944], ["B", "4b", 0.4098, 0.214, 0.6261], ["B", "4b", 0.4469, 0.3213, 0.3013], ["B", "4b", 0.4616, 0.0837, 0.5226], ["B", "4b", 0.4893, 0.1516, 0.3264], ["C", "2a", 0.6826, 0, 0.5656]], "relaxed_in": "r²SCAN", "starting_structure": "a guess, made by putting other elements into another crystal's structure, and relaxing or resizing it with learned potentials"}, "values": {"filled_shells": {"Sc 3d": {"electrons_per_atom": 1.6, "centre_eV": -3.28, "lower_mark_eV": -8.0, "upper_mark_eV": -0.9}, "Si 3p": {"electrons_per_atom": 2.6, "centre_eV": -3.2, "lower_mark_eV": -8.2, "upper_mark_eV": -0.8}, "B 2p": {"electrons_per_atom": 2.4, "centre_eV": null, "lower_mark_eV": null, "upper_mark_eV": -1.3}, "C 2p": {"electrons_per_atom": 3.5, "centre_eV": -3.6, "lower_mark_eV": -7.9, "upper_mark_eV": -1.0}}, "shares_within_0.3_eV_of_the_valence_band_top_percent": {"B 2p": 56, "Si 3p": 28, "C 2p": 7, "Sc 3d": 2, "the rest": 8}, "shares_within_0.3_eV_of_the_conduction_band_bottom_percent": {"Sc 3d": 65, "B 2p": 21, "Si 3p": 6, "the rest": 7}, "shares_of_the_highest_filled_state_percent": {"B 2p": 59, "Si 3p": 26, "C 2p": 7, "Sc 3d": 1, "the rest": 6}, "shares_of_the_lowest_empty_state_percent": {"Sc 3d": 69, "B 2p": 22, "Si 3p": 4, "the rest": 6}}, "ground_state": {"method": "r²SCAN", "program": "our DFT code", "energy_above_hull_meV_per_atom": 0, "magnetic_order": "none"}, "notes_on_the_results": {"notes": ["Part of B 2p lies far down, among the s bands, which pull its lower mark down to −11.3 eV, and can pull its centre too, which comes out at −5.01 eV, so neither is given as a value."]}, "run_times": {"this_property": ["Our DFT code, r²SCAN single point with density of states (48 atoms, 4×4×4 k-mesh, 8×8×8 k-mesh for the density of states): 6.8 min on 16 vCPUs (Intel Xeon)."]}}